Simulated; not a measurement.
{"what": "One Cl atom of 25 eV hits bare Mo(110), along the normal, as an ion from a plasma would", "aimed_at": "a point 0.1 Å from the highest Mo atom", "series": "Other records change one of the energy, the projectile, the angle, the aim and the surface.", "method": "Born–Oppenheimer dynamics on r²SCAN forces from plane-wave PAW DFT in VASP, at a cutoff of 400 eV, with the PAW files Mo_sv_GW and Cl_h, the Γ point, Gaussian smearing of 0.2 eV and no dipole correction. Our script moved the atoms by velocity Verlet, with a varying time step. The slab was relaxed in r²SCAN, to forces of 0.03 eV/Å, and starts at rest, with no thermal or zero-point motion. The Cl arrives as a neutral atom with 25 eV far from the surface, and stands for an ion that has been neutralised on its way in. It starts 1.0 Å beyond a bond's length, without spin, which the metal would soon quench, and at the speed that gives the total energy of the spin-polarised atom far away. The atoms at the slab's back are on weak springs, with friction and a mass of at least 16 daltons, so that they take up the shock as a deep solid would. Atoms over 5.4 Å to the side of the first contact have a weaker friction, which takes up what would have spread sideways, unless the projectile has touched them or they're off their sites. Spin-polarised states are tried as atoms come loose, but only for H and for those with two or more unpaired electrons when free, and not always for fast ones, which can be taken out from 1 Å beyond a bond's length. If a trial's state is lower, and the atom or group that gains the moment is loose, that gets the difference back as motion, having been pulled back by too high a state. Otherwise the difference is lost. Whatever comes clear of the slab is taken out of the cell, and its energy is corrected for the rest of its way by calculating it and the slab apart. The run ends 60 fs after the last atom had 1 eV or was on its way out, or at a limit of time or steps. It goes on for up to 510 fs after the hardest collision while a halogen, or a projectile heavier than He, is driven in and most of the energy is potential, since it may then rebound. If a bond has changed, an atom other than H is over 2 Å from its place, or the slab has gained or lost an atom, it's then relaxed with its back held, which is a sudden quench.", "surface": "The slab was cut from the bulk crystal, with 5 atomic layers. The lowest 2 are held at the bulk's places. For this impact it was repeated sideways, to 2.17 times the area. The cell is Mo₁₃₀, over 182 Å², and 8.8 Å thick. Here only 26 atoms count as its back, and the rest are free.", "known_errors": "This is one trajectory, and no yield or mean. The first collision changes smoothly with the aim and the energy, but what leaves and what damage stays can change wholly with a shift of a few tenths of an Å, as a real surface's vibrations would bring. The surface is undamaged, where one under a plasma is soon disordered. The electrons stay in their ground state, so an ion's neutralisation energy and any heating of the electrons are left out. The usual cells' sizes and frictions were tested with the learned potential NEP89 and a ZBL repulsion, on 780 impacts of Ar at 25 to 75 eV on 13 surfaces, against cells of about 800 to 1,500 atoms, which for the amorphous ones were wider but no deeper. The projectile's fate was the same in 97%, and the energy that it kept differed by a mean 0.4% of the impact's. Where either cell lost an atom off its top, both lost as many in about 70%. The counts of broken bonds differed by 28% of their mean. This sort of impact hasn't been checked against measurements.", "depths": "Depths count down from the host's top, which is the highest atom of its own elements in the slab at rest, outside any loose molecule, and are negative above that. Bonds are judged by distance.", "first_atoms_near_the_line_of_flight_in_r²SCAN": [{"atom": "Mo", "depth_Å": 0.0, "off_the_line_by_Å": 0.1, "bonded_to": "10 Mo", "its_shortest_bond_Å": 2.64, "Bader_charge_e": -0.06}, {"atom": "Mo", "depth_Å": 2.12, "off_the_line_by_Å": 1.47, "bonded_to": "14 Mo", "its_shortest_bond_Å": 2.64, "Bader_charge_e": 0.06}, {"atom": "Mo", "depth_Å": 2.12, "off_the_line_by_Å": 1.67, "bonded_to": "14 Mo", "its_shortest_bond_Å": 2.64, "Bader_charge_e": 0.06}, {"atom": "Mo", "depth_Å": 4.37, "off_the_line_by_Å": 0.1, "bonded_to": "14 Mo", "its_shortest_bond_Å": 2.72, "Bader_charge_e": 0.02}], "outcome_in_r²SCAN": "The Cl is reflected, and keeps 4.90 eV (19.6% of its energy). Nothing else leaves within 376 fs. No bond is left broken or new.", "the_trajectory_in_r²SCAN": {"fs": 376, "steps": 120, "the_projectile's_greatest_depth_Å": -1.34, "its_closest_approaches_Å": {"Mo": 1.42}, "what_came_clear": [{"what": "Cl", "through": "the top", "clear_after_fs": 44, "kinetic_energy_far_away_eV": 4.9, "degrees_from_the_normal": 20, "turned_by_degrees": 160, "cost_of_the_rest_of_its_way_when_taken_out_eV": 2.64}], "greatest_kinetic_energy_of_one_of_the_slab's_atoms_eV": {"Mo": {"in_the_trajectory": 18.45, "from_a_head-on_collision_of_two_free_atoms": 19.7}}, "where_the_energy_is_at_the_end_eV": {"the_motion_of_all_that_left": 4.9, "the_motion_of_all_that_stayed": 5.14, "potential_energy": 8.52, "taken_up_by_friction": 6.62, "lost_by_the_total's_error": -0.19}, "some_steps": {"columns": ["fs", "the projectile's depth, Å", "its kinetic energy, eV", "its nearest atom, Å", "the slab's kinetic energy, eV", "the potential energy, eV"], "rows": [[0.7, -3.51, 27.01, "Mo 3.51", 0.0, -2.01], [5.9, -2.88, 28.06, "Mo 2.88", 0.0, -3.07], [11.0, -2.25, 28.57, "Mo 2.24", 0.01, -3.6], [16.2, -1.63, 19.21, "Mo 1.62", 0.17, 5.56], [20.4, -1.34, 0.85, "Mo 1.42", 5.88, 18.48], [28.6, -1.67, 8.06, "Mo 2.20", 18.56, -1.56], [38.1, -2.28, 7.95, "Mo 3.35", 13.12, 4.04], [79.6, null, null, null, 7.18, 13.02], [376.3, null, null, null, 5.15, 8.52]]}}, "the_hardest_collision": {"about": "The step with the greatest force on the projectile, before anything had left. Its potential energy counts from the slab at rest and the projectile far away, and is a single point in each method on r²SCAN's structures. ", "fs": 20.4, "depth_Å": -1.34, "nearest_atom": "Mo", "distance_Å": 1.42, "r²SCAN_force_eV_per_Å": 88.6, "the_projectile's_kinetic_energy_eV": 0.85, "potential_energy_eV": {"r²SCAN": 18.47, "r²SCAN+rVV10": 18.28, "PBEsol": 17.59, "RPBE": 19.06}, "the_methods'_spread": "1.47 eV, which is 6% of the impact's energy"}, "starting_structure": {"about": "36 atoms at and beneath the first contact, relaxed in r²SCAN. All places are in Cartesian Å, with x and y from the aim, and z from the host's top. The line of flight crosses x = y = 0 at z = 0.00.", "cell": [[8.532, -10.725, 0.0], [13.745, 4.022, 0.0], [0.0, 0.0, 22.8]], "atoms": ["Mo -0.09 -0.03 0.00", "Mo 2.28 -1.37 0.00", "Mo 0.38 2.65 0.00", "Mo -0.57 -2.71 0.00", "Mo -2.46 1.31 0.00", "Mo 2.75 1.31 0.00", "Mo -2.94 -1.37 0.00", "Mo 1.80 -4.06 0.00", "Mo -1.99 3.99 0.00", "Mo 5.12 -0.03 0.00", "Mo 3.22 3.99 0.00", "Mo -3.41 -4.06 0.00", "Mo -5.31 -0.03 0.00", "Mo 4.65 -2.72 0.00", "Mo 0.85 5.33 0.00", "Mo 1.33 0.64 -2.12", "Mo -1.52 -0.70 -2.12", "Mo 0.85 -2.04 -2.12", "Mo -1.04 1.98 -2.12", "Mo 3.70 -0.70 -2.12", "Mo 1.80 3.32 -2.12", "Mo -1.99 -3.39 -2.12", "Mo -3.89 0.64 -2.12", "Mo 4.17 1.98 -2.12", "Mo 3.22 -3.39 -2.12", "Mo -0.57 4.66 -2.12", "Mo 0.38 -4.73 -2.12", "Mo -3.41 3.32 -2.12", "Mo -4.36 -2.04 -2.12", "Mo -0.09 -0.03 -4.37", "Mo 2.28 -1.37 -4.37", "Mo 0.38 2.65 -4.37", "Mo -0.57 -2.71 -4.37", "Mo -2.46 1.31 -4.37", "Mo 2.75 1.31 -4.37", "Mo -2.94 -1.37 -4.37"]}, "run_times": ["r²SCAN relaxation in VASP, 2 runs (130 atoms): 4,029 to 4,378 s each on 32 vCPUs (AMD EPYC).", "single points of a free atom or molecule in VASP, in several spin states (r²SCAN) (1 atoms): 28 s on 16 vCPUs (AMD EPYC).", "a leg of a r²SCAN trajectory in VASP, 4 runs (131 atoms): 2,278 to 12,423 s each on 32 vCPUs (AMD EPYC, Intel Xeon).", "single points in VASP (r²SCAN, r²SCAN+rVV10, PBEsol, RPBE), 2 runs (130 to 131 atoms): 1,606 to 2,795 s each on 32 vCPUs (AMD EPYC, Intel Xeon).", "single points of a free atom or molecule in VASP, in several spin states (r²SCAN, r²SCAN+rVV10, PBEsol, RPBE) (1 atoms): 68 s on 16 vCPUs (AMD EPYC).", "r²SCAN relaxation in VASP, after an impact (130 atoms): 7,804 s on 32 vCPUs (AMD EPYC).", "r²SCAN single point in VASP, with Bader's charges by critic2 (130 atoms): 1,314 s on 32 vCPUs (AMD EPYC)."]}